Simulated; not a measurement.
{"series": "Pairs of an interstitial H with a defect on a site of Si in zircon-type HfSiO4, at the charge 0", "what_changes": "the partner", "about": "These values are gathered from the members' own records, and the series may have further members that aren't given here. A pair of members is compared in the methods that have both. The methods disagree on it if two put it in opposite orders, each by more than any stated margin, and it's otherwise too close to tell if one is within that margin. Signs are counted likewise. A percentage is null where the mean size is within the margin. Agreement between methods doesn't show that they're right.", "quantities": [{"quantity": "the relaxation volume, in Å³", "methods_and_checks": ["Plane-wave PAW DFT, from supercells' stresses, with each method on its own lattice. Against measurements, and as a share of their mean size, HSE06 missed the volumes of 12 dopants in Si, Ge, GaAs and diamond by 20% on average, the pressure shifts of 16 levels in Si, Ge, GaAs and InP by 19%, and the traceless dipoles of 6 defects in Si and diamond by 26%, with every clear sign right. Most of those levels' shifts are largely the band's own. No other host was checked, and so no oxide or nitride."], "members": [{"member": "Al on a site of Si", "HSE06": 5.6, "DD-r²SCAN": 5.5, "r²SCAN": 5.6, "HSEsol": 5.3}, {"member": "B on a site of Si", "HSE06": -2.4, "DD-r²SCAN": -2.4, "r²SCAN": -2.5}, {"member": "P on a site of Si", "HSE06": 0.0, "DD-r²SCAN": -0.1, "r²SCAN": 0.1}], "agreement": {"margin": 0.7, "all methods": {"on_each_member's_sign": {"agree": 2, "disagree": 0, "too_close_to_tell": 1}, "on_each_pair's_order": {"agree": 3, "disagree": 0}}, "DD-r²SCAN against HSE06": {"on_each_member's_sign": {"agree": 2, "disagree": 0, "too_close_to_tell": 1}, "on_each_pair's_order": {"agree": 3, "disagree": 0}, "mean_difference": -0.0667, "mean_absolute_difference_as_percent_of_the_mean_size": 2.5, "mean_absolute_difference_in_changes_between_members_as_percent_of_their_mean_size": 1.3}, "r²SCAN against HSE06": {"on_each_member's_sign": {"agree": 2, "disagree": 0, "too_close_to_tell": 1}, "on_each_pair's_order": {"agree": 3, "disagree": 0}, "mean_difference": 0.0, "mean_absolute_difference_as_percent_of_the_mean_size": 2.5, "mean_absolute_difference_in_changes_between_members_as_percent_of_their_mean_size": 2.5}}}]}